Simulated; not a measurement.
{"reaction": "MoH2F4 + SiH4 → MoH3F3 + SiH3F", "what": "Exchange of ligands in the gas: F on Mo changes places with H on the Si of SiH4.", "about": "One reaction of two uncharged molecules in the gas. The first is a precursor for atomic layer or chemical vapour deposition, a fragment of one or the product of its earlier exchanges, and the other a co-reactant, etchant, by-product or radical that it may meet. Such reactions run where doses overlap, and are only analogues of those on a surface. The reaction was listed by rule, so the same pair may react faster in another way, and its molecules may never have been made. Each is taken as a monomer, though some, such as BH3 and many of Al's, dimerise. Formulas show which atoms are joined, and no multiple bonds.", "method": {"program": "PySCF 2.15.1, in Gaussian basis sets with density fitting. Elements beyond Kr have scalar-relativistic core potentials, and lighter ones no relativity.", "search": "The learned potential OrbMol-v2 searched each molecule's shapes, conformers and spins. It sought the path from random guesses with the bonds half made, and by drawing the free molecules together, and followed each saddle down on both sides. Isomers of one complex are taken to interconvert freely.", "structures": "The lowest few forms of each molecule and the lowest path's saddles were relaxed in ωB97X-D3(BJ), in def2-TZVP with def2-SVP on C and H. So were that path's intermediates, and the reactants' complex and the deepest one where the potential binds them by over 34 kJ/mol, in one whole spin. That functional also gave the harmonic vibrations (by finite differences), the dipoles, the Mayer bond orders and the Hirshfeld charges, whose free atoms are spherical, spin-restricted Hartree–Fock ones."}, "no_result": "No minimum was found in which MoH3F3 stays as it's written. In ωB97X-D3(BJ) the lowest of its 3 starts relaxed to a form in which a new H–H bond has formed. So no path was sought.", "run_times": ["search over shapes, conformers and spins, with the learned potential OrbMol-v2, 4 runs (5 to 7 atoms): 13 to 19 s each on 4 vCPUs (AMD EPYC, Intel Xeon).", "ωB97X-D3(BJ) relaxations and vibrations, and single points in four functionals, in PySCF, 3 runs (7 atoms): 213 to 799 s each on 8 vCPUs (AMD EPYC).", "search for forms with the ligands in other places, with the learned potential OrbMol-v2 (7 atoms): 39 s on 4 vCPUs (AMD EPYC).", "ωB97X-D3(BJ) relaxations and vibrations, and single points in four functionals, in PySCF, 2 runs (5 atoms): 24 to 30 s each on 4 vCPUs (AMD EPYC)."]}